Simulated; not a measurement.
{"formula": "Rb3AgO3", "space_group": "P-1", "property": "effective masses", "method": {"name": "r²SCAN without spin–orbit coupling or phonons, as the bare bands' conductivity masses, averaged over each edge's carriers at 300 K", "program": "The DFT code and BoltzTraP2 26.3.1"}, "notes": ["A carrier's mass is the harmonic mean over directions.", "The distance to the next band is the least at one k-point, among the states within 0.1 eV of the edge.", "Values are capped at 50 mₑ. A heavier mass is only rough, and the interpolation's noise can make it far too light.", "Coordinates of k are in the reciprocal axes of the conventional cell.", "The remaining notes are on the crystal's structure and ground state.", "In our tests on oxides and fluorides of Cu or Ag that is beyond divalent, the gap in r²SCAN was typically 45 to 65% narrower than HSE06's, which may itself be too wide."], "caution": "Some of these results are doubtful; see the notes after them.", "structure": {"cell": {"a": 6.491, "b": 7.008, "c": 7.08, "alpha": 79.78, "beta": 89.48, "gamma": 66.44}, "sites": [["Rb", "2i", 0.1944, 0.4719, 0.161], ["Rb", "2i", 0.1958, 0.0904, 0.5645], ["Rb", "2i", 0.2657, 0.9471, 0.0838], ["Ag", "2i", 0.3337, 0.5152, 0.6632], ["O", "2i", 0.1158, 0.7481, 0.7846], ["O", "2i", 0.2717, 0.2928, 0.8408], ["O", "2i", 0.4369, 0.7107, 0.4691]], "relaxed_in": "r²SCAN", "starting_structure": "a guess, made by putting other elements into another crystal's structure, and relaxing or resizing it with learned potentials"}, "values": {"electron_mass_mₑ": 14, "electron_masses_by_direction_mₑ": {"at 11° from [01−1]": 5.6, "at 9° from [1−10]": 29, "at 9° from [111]": "over 50"}, "electron_density_of_states_mass_mₑ": 19, "effective_density_of_conduction_states_at_300_K_per_cm3": 2.1e+21, "conduction_bottom_at": "Γ", "distance_to_the_next_conduction_band_eV": 0.44, "hole_mass_mₑ": 12, "hole_masses_by_direction_mₑ": {"along [10−1]": 6.5, "at 8° from b": 13, "at 23° from [101]": 47}, "hole_density_of_states_mass_mₑ": 14, "effective_density_of_valence_states_at_300_K_per_cm3": 1.3e+21, "valence_top_at": "zone-boundary point k = (0.5, 0.5, 0)", "distance_to_the_next_valence_band_eV": 0.0}, "ground_state": {"method": "r²SCAN", "program": "dft", "energy_above_hull_meV_per_atom": 0, "magnetic_order": "none"}, "notes_on_the_results": {"notes": ["Electrons, whose edge lies at Γ: 5.64 mₑ at 11° from [01−1], 29.1 at 9° from [1−10] and 120 at 9° from [111], with a harmonic mean of 13.6. Their density-of-states mass, with all bands and valleys, is 18.9 mₑ. At the edge's own wavevector, the next band lies 0.66 eV higher. Among the states within 0.1 eV of the edge, that vertical distance falls to about 0.44 eV.", "HSE06 puts the valence top at Γ, so the holes' masses may differ from these.", "The gap of these bands, 1.65 eV, is well under HSE06's with spin–orbit coupling, 2.85, so their edges may be other states than the real ones, or have other shapes."], "on_the_method": {"known_error": "We have no test on bands as narrow as its electrons' and holes', whose masses depend strongly on the functional, and whose real carriers often hop as small polarons."}}, "run_times": {"this_property": ["r²SCAN single point with band energies, 4 runs (14 atoms, 36 k-points): from 8 s (bands at 314 k-points) to 21 s (bands at 320 k-points) on 16 vCPUs, summing to 58 s.", "r²SCAN single point with band energies, 2 runs (14 atoms, 36 k-points): 18 s (bands at 2 k-points) and 22 s (bands at 27 k-points) on 4 vCPUs (Intel Xeon).", "BoltzTraP2, band interpolation and Boltzmann transport (14 atoms, 9 bands, 407 irreducible k-points): 7 s on 4 vCPUs (Intel Xeon).", "Together these used 19 vCPU-minutes."]}}